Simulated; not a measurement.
{"formula": "Ca2InS4", "space_group": "P-1", "property": "Bader charges", "method": {"name": "r²SCAN, with Bader's analysis of the density", "program": "our DFT code", "known_error": "In our tests on over 100 crystals, our DFT code's and VASP's mean charges of an element differed by 0.01 e in the median, and by about 0.3 e at most, in perchlorates, where our DFT code's match a calculation with all the electrons."}, "notes": ["Sites are numbered by element in the order of the structure's list, and are given only where an element's atoms differ by 0.05 e or more.", "A Bader charge is not an oxidation state: in a salt it's usually smaller, and in an alloy it also counts how the atoms share the space.", "Our own script averages the atoms' charges, and gives any maximum of the density on a bond between two like atoms of a non-metal or metalloid to those atoms.", "The remaining notes are on the crystal's structure and ground state.", "The gap in r²SCAN is typically 20 to 30% too narrow, by our tests."], "structure": {"cell": {"a": 5.785, "b": 9.055, "c": 12.75, "alpha": 82.27, "beta": 89.87, "gamma": 90.12}, "sites": [["Ca", "2i", 0.2436, 0.092, 0.3792], ["Ca", "2i", 0.2495, 0.629, 0.5572], ["Ca", "2i", 0.2508, 0.3805, 0.9526], ["Ca", "2i", 0.2501, 0.8169, 0.8251], ["In", "2i", 0.2059, 0.8609, 0.1486], ["In", "2i", 0.3099, 0.1932, 0.6563], ["S", "2i", 0.0629, 0.5564, 0.7621], ["S", "2i", 0.2458, 0.3478, 0.4885], ["S", "2i", 0.2421, 0.1328, 0.8468], ["S", "2i", 0.253, 0.1307, 0.149], ["S", "2i", 0.2548, 0.7884, 0.3431], ["S", "2i", 0.2522, 0.673, 0.0277], ["S", "2i", 0.2543, 0.9326, 0.6019], ["S", "2i", 0.4286, 0.5513, 0.7616]], "relaxed_in": "r²SCAN", "starting_structure": "a guess, made by putting other elements into another crystal's structure, and relaxing or resizing it with learned potentials"}, "values": {"mean_charges_e": {"Ca": 1.53, "In": 1.36, "S": -1.11}, "charges_of_unlike_sites_e": {"S1": -0.73, "S2": -1.22, "S3": -1.12, "S4": -1.24, "S5": -1.15, "S6": -1.27, "S7": -1.39, "S8": -0.74}, "mean_basin_volumes_Å3": {"Ca": 13.6, "In": 17.4, "S": 30.2}}, "ground_state": {"method": "r²SCAN", "program": "our DFT code", "energy_above_hull_meV_per_atom": 69, "magnetic_order": "none"}, "run_times": {"this_property": ["Our DFT code, r²SCAN single point with Bader charges (28 atoms, 64 k-points): 28 s on 16 vCPUs (AMD EPYC)."]}}